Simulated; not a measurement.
{"series": "Diffusion of Sn along grain boundaries of Rh (fcc)", "what_changes": "the boundary", "about": "These values are gathered from the members' own records, and the series may have further members that aren't given here. A pair of members is compared in the methods that have both. The methods disagree on it if two put it in opposite orders, each by more than any stated margin, and it's otherwise too close to tell if one is within that margin. Signs are counted likewise. A percentage is null where the mean size is within the margin. Agreement between methods doesn't show that they're right.", "quantities": [{"quantity": "activation energy in the easiest direction, in eV", "methods_and_checks": ["r²SCAN forms and saddles in the DFT code, from a learned potential's search, with the other methods as single points on those structures, scaled to their own lattices. They're at 0 K, with one defect in a small periodic cell. Each activation energy counts from the lowest state in its own cell, so a boundary that binds the mover can have a higher one than the crystal and still carry more. H, B, C, N and O were made to travel only as interstitials. This sort missed its lab check, of activation energies in metals. Differences between guests in one metal were off by 0.41 eV, or 148% of their measured size. Differences between metals' self-diffusion were off by 0.50 eV, or 54% of their measured size. Most guests' measurements are of the triple product, which includes segregation, and were compared with the route's top over the guest in the perfect crystal. The median of three of our higher-energy boundaries stood for a polycrystal. Each was taken in its easiest direction, though a real polycrystal needs the harder ones too."], "members": [{"member": "Σ3 (111)[1-10] symmetric tilt boundary", "r²SCAN": 3.09, "PBEsol": 3.38, "RPBE": 2.85}, {"member": "Σ11 (113)[1-10] symmetric tilt boundary", "r²SCAN": 2.32, "PBEsol": 2.56, "RPBE": 2.14}, {"member": "Σ3 (112)[1-10] symmetric tilt boundary", "r²SCAN": 2.41, "PBEsol": 2.57, "RPBE": 2.14}, {"member": "Σ9 (221)[1-10] symmetric tilt boundary", "r²SCAN": 2.04, "PBEsol": 2.18, "RPBE": 1.84}, {"member": "Σ5 (001) twist boundary", "r²SCAN": 1.72, "PBEsol": 1.86, "RPBE": 1.56}, {"member": "Σ9 (114)[1-10] symmetric tilt boundary", "note": "For Sn as an interstitial, or on a site beside an interstitial Rh atom, at the boundary: the host can rebuild around it into a structure that is 1.30 eV lower in r²SCAN, at the relaxations' settings. That was set aside, so its forms here are only metastable, and a route through rebuilt ones might have a lower top.", "r²SCAN": 2.42, "PBEsol": 2.74, "RPBE": 2.26}, {"member": "Σ7 (321)[-111] symmetric tilt boundary", "r²SCAN": 1.6, "PBEsol": 1.65, "RPBE": 1.41}, {"member": "Σ5 (210)[001] symmetric tilt boundary", "r²SCAN": 2.01, "PBEsol": 2.18, "RPBE": 1.83}, {"member": "Σ5 (310)[001] symmetric tilt boundary", "note": "For Sn as an interstitial, or on a site beside an interstitial Rh atom, at the boundary: in this narrow cell it can travel through its periodic image, by a closed row of displaced atoms or by leaving a part of itself behind, which is no lone defect's route. Such forms, and the hops whose proposed paths do so, were set aside. For Sn as an interstitial, or on a site beside an interstitial Rh atom, at the boundary: its highest hop along [001] moves 7 atoms at once, by 10.6 Å in all, in a cell only 9.7 Å wide, so its barrier may depend on that width.", "r²SCAN": 1.72, "PBEsol": 1.86, "RPBE": 1.58}], "agreement": {"margin": 0.05, "all methods": {"on_each_member's_sign": {"agree": 9, "disagree": 0}, "on_each_pair's_order": {"agree": 32, "disagree": 0, "too_close_to_tell": 4}}, "PBEsol against r²SCAN": {"on_each_member's_sign": {"agree": 9, "disagree": 0}, "on_each_pair's_order": {"agree": 32, "disagree": 0, "too_close_to_tell": 4}, "mean_difference": 0.183, "mean_absolute_difference_as_percent_of_the_mean_size": 8.5, "mean_absolute_difference_in_changes_between_members_as_percent_of_their_mean_size": 18.1}, "RPBE against r²SCAN": {"on_each_member's_sign": {"agree": 9, "disagree": 0}, "on_each_pair's_order": {"agree": 32, "disagree": 0, "too_close_to_tell": 4}, "mean_difference": -0.191, "mean_absolute_difference_as_percent_of_the_mean_size": 8.9, "mean_absolute_difference_in_changes_between_members_as_percent_of_their_mean_size": 8.7}}}, {"quantity": "segregation energy of the lowest state, in eV (negative where it's bound)", "methods_and_checks": ["r²SCAN forms and saddles in the DFT code, from a learned potential's search, with the other methods as single points on those structures, scaled to their own lattices. They're at 0 K, with one defect in a small periodic cell. Each activation energy counts from the lowest state in its own cell, so a boundary that binds the mover can have a higher one than the crystal and still carry more. H, B, C, N and O were made to travel only as interstitials. This sort missed its lab check, of activation energies in metals. Differences between guests in one metal were off by 0.41 eV, or 148% of their measured size. Differences between metals' self-diffusion were off by 0.50 eV, or 54% of their measured size. Most guests' measurements are of the triple product, which includes segregation, and were compared with the route's top over the guest in the perfect crystal. The median of three of our higher-energy boundaries stood for a polycrystal. Each was taken in its easiest direction, though a real polycrystal needs the harder ones too."], "members": [{"member": "Σ3 (111)[1-10] symmetric tilt boundary", "r²SCAN": -0.04, "PBEsol": -0.03, "RPBE": -0.03}, {"member": "Σ11 (113)[1-10] symmetric tilt boundary", "r²SCAN": -0.29, "PBEsol": -0.32, "RPBE": -0.27}, {"member": "Σ3 (112)[1-10] symmetric tilt boundary", "r²SCAN": -0.3, "PBEsol": -0.37, "RPBE": -0.31}, {"member": "Σ9 (221)[1-10] symmetric tilt boundary", "r²SCAN": -0.25, "PBEsol": -0.29, "RPBE": -0.24}, {"member": "Σ5 (001) twist boundary", "r²SCAN": -0.54, "PBEsol": -0.61, "RPBE": -0.52}, {"member": "Σ9 (114)[1-10] symmetric tilt boundary", "note": "For Sn as an interstitial, or on a site beside an interstitial Rh atom, at the boundary: the host can rebuild around it into a structure that is 1.30 eV lower in r²SCAN, at the relaxations' settings. That was set aside, so its forms here are only metastable, and a route through rebuilt ones might have a lower top.", "r²SCAN": -0.64, "PBEsol": -0.7, "RPBE": -0.6}, {"member": "Σ7 (321)[-111] symmetric tilt boundary", "r²SCAN": -0.28, "PBEsol": -0.35, "RPBE": -0.3}, {"member": "Σ5 (210)[001] symmetric tilt boundary", "r²SCAN": -0.59, "PBEsol": -0.69, "RPBE": -0.59}, {"member": "Σ5 (310)[001] symmetric tilt boundary", "note": "For Sn as an interstitial, or on a site beside an interstitial Rh atom, at the boundary: in this narrow cell it can travel through its periodic image, by a closed row of displaced atoms or by leaving a part of itself behind, which is no lone defect's route. Such forms, and the hops whose proposed paths do so, were set aside. For Sn as an interstitial, or on a site beside an interstitial Rh atom, at the boundary: its highest hop along [001] moves 7 atoms at once, by 10.6 Å in all, in a cell only 9.7 Å wide, so its barrier may depend on that width.", "r²SCAN": -0.52, "PBEsol": -0.64, "RPBE": -0.52}], "agreement": {"margin": 0.05, "all methods": {"on_each_member's_sign": {"agree": 8, "disagree": 0, "too_close_to_tell": 1}, "on_each_pair's_order": {"agree": 26, "disagree": 0, "too_close_to_tell": 10}}, "PBEsol against r²SCAN": {"on_each_member's_sign": {"agree": 8, "disagree": 0, "too_close_to_tell": 1}, "on_each_pair's_order": {"agree": 26, "disagree": 0, "too_close_to_tell": 10}, "mean_difference": -0.0611, "mean_absolute_difference_as_percent_of_the_mean_size": 16.5, "mean_absolute_difference_in_changes_between_members_as_percent_of_their_mean_size": 19.2}, "RPBE against r²SCAN": {"on_each_member's_sign": {"agree": 8, "disagree": 0, "too_close_to_tell": 1}, "on_each_pair's_order": {"agree": 27, "disagree": 0, "too_close_to_tell": 9}, "mean_difference": 0.00778, "mean_absolute_difference_as_percent_of_the_mean_size": 3.8, "mean_absolute_difference_in_changes_between_members_as_percent_of_their_mean_size": 9.1}}}, {"quantity": "activation energy in the easiest direction less the perfect crystal's, in eV", "methods_and_checks": ["r²SCAN forms and saddles in the DFT code, from a learned potential's search, with the other methods as single points on those structures, scaled to their own lattices. They're at 0 K, with one defect in a small periodic cell. Each activation energy counts from the lowest state in its own cell, so a boundary that binds the mover can have a higher one than the crystal and still carry more. H, B, C, N and O were made to travel only as interstitials. This sort missed its lab check, of activation energies in metals. Differences between guests in one metal were off by 0.41 eV, or 148% of their measured size. Differences between metals' self-diffusion were off by 0.50 eV, or 54% of their measured size. Most guests' measurements are of the triple product, which includes segregation, and were compared with the route's top over the guest in the perfect crystal. The median of three of our higher-energy boundaries stood for a polycrystal. Each was taken in its easiest direction, though a real polycrystal needs the harder ones too."], "members": [{"member": "Σ3 (111)[1-10] symmetric tilt boundary", "r²SCAN": -0.33, "PBEsol": -0.37, "RPBE": -0.32}, {"member": "Σ11 (113)[1-10] symmetric tilt boundary", "r²SCAN": -1.1, "PBEsol": -1.19, "RPBE": -1.03}, {"member": "Σ3 (112)[1-10] symmetric tilt boundary", "r²SCAN": -1.01, "PBEsol": -1.18, "RPBE": -1.03}, {"member": "Σ9 (221)[1-10] symmetric tilt boundary", "r²SCAN": -1.38, "PBEsol": -1.57, "RPBE": -1.33}, {"member": "Σ5 (001) twist boundary", "r²SCAN": -1.7, "PBEsol": -1.89, "RPBE": -1.61}, {"member": "Σ9 (114)[1-10] symmetric tilt boundary", "note": "For Sn as an interstitial, or on a site beside an interstitial Rh atom, at the boundary: the host can rebuild around it into a structure that is 1.30 eV lower in r²SCAN, at the relaxations' settings. That was set aside, so its forms here are only metastable, and a route through rebuilt ones might have a lower top.", "r²SCAN": -1.0, "PBEsol": -1.01, "RPBE": -0.91}, {"member": "Σ7 (321)[-111] symmetric tilt boundary", "r²SCAN": -1.82, "PBEsol": -2.1, "RPBE": -1.75}, {"member": "Σ5 (210)[001] symmetric tilt boundary", "r²SCAN": -1.41, "PBEsol": -1.57, "RPBE": -1.33}, {"member": "Σ5 (310)[001] symmetric tilt boundary", "note": "For Sn as an interstitial, or on a site beside an interstitial Rh atom, at the boundary: in this narrow cell it can travel through its periodic image, by a closed row of displaced atoms or by leaving a part of itself behind, which is no lone defect's route. Such forms, and the hops whose proposed paths do so, were set aside. For Sn as an interstitial, or on a site beside an interstitial Rh atom, at the boundary: its highest hop along [001] moves 7 atoms at once, by 10.6 Å in all, in a cell only 9.7 Å wide, so its barrier may depend on that width.", "r²SCAN": -1.7, "PBEsol": -1.89, "RPBE": -1.59}], "agreement": {"margin": 0.05, "all methods": {"on_each_member's_sign": {"agree": 9, "disagree": 0}, "on_each_pair's_order": {"agree": 32, "disagree": 0, "too_close_to_tell": 4}}, "PBEsol against r²SCAN": {"on_each_member's_sign": {"agree": 9, "disagree": 0}, "on_each_pair's_order": {"agree": 32, "disagree": 0, "too_close_to_tell": 4}, "mean_difference": -0.147, "mean_absolute_difference_as_percent_of_the_mean_size": 11.5, "mean_absolute_difference_in_changes_between_members_as_percent_of_their_mean_size": 18.1}, "RPBE against r²SCAN": {"on_each_member's_sign": {"agree": 9, "disagree": 0}, "on_each_pair's_order": {"agree": 32, "disagree": 0, "too_close_to_tell": 4}, "mean_difference": 0.0611, "mean_absolute_difference_as_percent_of_the_mean_size": 5.2, "mean_absolute_difference_in_changes_between_members_as_percent_of_their_mean_size": 8.7}}}, {"quantity": "activation energy of that mover's dilute flux in the easiest direction less the perfect crystal's, in eV (with the segregation energy counted)", "methods_and_checks": ["r²SCAN forms and saddles in the DFT code, from a learned potential's search, with the other methods as single points on those structures, scaled to their own lattices. They're at 0 K, with one defect in a small periodic cell. Each activation energy counts from the lowest state in its own cell, so a boundary that binds the mover can have a higher one than the crystal and still carry more. H, B, C, N and O were made to travel only as interstitials. This sort missed its lab check, of activation energies in metals. Differences between guests in one metal were off by 0.41 eV, or 148% of their measured size. Differences between metals' self-diffusion were off by 0.50 eV, or 54% of their measured size. Most guests' measurements are of the triple product, which includes segregation, and were compared with the route's top over the guest in the perfect crystal. The median of three of our higher-energy boundaries stood for a polycrystal. Each was taken in its easiest direction, though a real polycrystal needs the harder ones too."], "members": [{"member": "Σ3 (111)[1-10] symmetric tilt boundary", "r²SCAN": -0.37, "PBEsol": -0.4, "RPBE": -0.34}, {"member": "Σ11 (113)[1-10] symmetric tilt boundary", "r²SCAN": -1.39, "PBEsol": -1.51, "RPBE": -1.3}, {"member": "Σ3 (112)[1-10] symmetric tilt boundary", "r²SCAN": -1.31, "PBEsol": -1.55, "RPBE": -1.33}, {"member": "Σ9 (221)[1-10] symmetric tilt boundary", "r²SCAN": -1.63, "PBEsol": -1.86, "RPBE": -1.57}, {"member": "Σ5 (001) twist boundary", "r²SCAN": -2.23, "PBEsol": -2.5, "RPBE": -2.12}, {"member": "Σ9 (114)[1-10] symmetric tilt boundary", "note": "For Sn as an interstitial, or on a site beside an interstitial Rh atom, at the boundary: the host can rebuild around it into a structure that is 1.30 eV lower in r²SCAN, at the relaxations' settings. That was set aside, so its forms here are only metastable, and a route through rebuilt ones might have a lower top.", "r²SCAN": -1.64, "PBEsol": -1.7, "RPBE": -1.51}, {"member": "Σ7 (321)[-111] symmetric tilt boundary", "r²SCAN": -2.1, "PBEsol": -2.45, "RPBE": -2.05}, {"member": "Σ5 (210)[001] symmetric tilt boundary", "r²SCAN": -2.0, "PBEsol": -2.27, "RPBE": -1.92}, {"member": "Σ5 (310)[001] symmetric tilt boundary", "note": "For Sn as an interstitial, or on a site beside an interstitial Rh atom, at the boundary: in this narrow cell it can travel through its periodic image, by a closed row of displaced atoms or by leaving a part of itself behind, which is no lone defect's route. Such forms, and the hops whose proposed paths do so, were set aside. For Sn as an interstitial, or on a site beside an interstitial Rh atom, at the boundary: its highest hop along [001] moves 7 atoms at once, by 10.6 Å in all, in a cell only 9.7 Å wide, so its barrier may depend on that width.", "r²SCAN": -2.22, "PBEsol": -2.53, "RPBE": -2.11}], "agreement": {"margin": 0.05, "all methods": {"on_each_member's_sign": {"agree": 9, "disagree": 0}, "on_each_pair's_order": {"agree": 32, "disagree": 0, "too_close_to_tell": 4}}, "PBEsol against r²SCAN": {"on_each_member's_sign": {"agree": 9, "disagree": 0}, "on_each_pair's_order": {"agree": 32, "disagree": 0, "too_close_to_tell": 4}, "mean_difference": -0.209, "mean_absolute_difference_as_percent_of_the_mean_size": 12.6, "mean_absolute_difference_in_changes_between_members_as_percent_of_their_mean_size": 19.8}, "RPBE against r²SCAN": {"on_each_member's_sign": {"agree": 9, "disagree": 0}, "on_each_pair's_order": {"agree": 33, "disagree": 0, "too_close_to_tell": 3}, "mean_difference": 0.0711, "mean_absolute_difference_as_percent_of_the_mean_size": 4.6, "mean_absolute_difference_in_changes_between_members_as_percent_of_their_mean_size": 8.3}}}]}